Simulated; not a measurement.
{"series": "Guests on sites of N at the inversion domain boundary of the type IDB* on (1 0 -1 0) in wurtzite InN", "what_changes": "the guest", "about": "These values are gathered from the members' own records, and the series may have further members that aren't given here. A pair of members is compared in the methods that have both. The methods disagree on it if two put it in opposite orders, each by more than any stated margin, and it's otherwise too close to tell if one is within that margin. Signs are counted likewise. A percentage is null where the mean size is within the margin. Agreement between methods doesn't show that they're right.", "quantities": [{"quantity": "the segregation energy on the site nearest the fault's middle, in eV", "methods_and_checks": ["Each energy is against a site far from the fault, and is negative where the fault binds the guest. r²SCAN relaxed a member in the DFT code, with plane waves and PAW, and any other functional is a single point on that structure, scaled to its own volume but for HSE06 and TASK. No segregation energy has been checked against a measurement."], "members": [{"member": "a vacancy of N, at a charge of +1", "r2SCAN": -0.23, "HSE06": -0.195, "PBEsol": -0.205}, {"member": "C on a site of N, at a charge of −1", "r2SCAN": 0.147, "HSE06": 0.158, "PBEsol": 0.14}, {"member": "O on a site of N, at a charge of +1", "r2SCAN": -0.159, "HSE06": -0.165, "PBEsol": -0.156}, {"member": "Si on a site of N, at a charge of −1", "r2SCAN": 0.172, "HSE06": 0.213, "PBEsol": 0.14}, {"member": "P on a site of N, neutral", "r2SCAN": 0.112, "HSE06": 0.141, "PBEsol": 0.101}, {"member": "S on a site of N, at a charge of +1", "r2SCAN": -0.024, "HSE06": 0.0, "PBEsol": -0.026}, {"member": "Ge on a site of N, at a charge of −1", "r2SCAN": 0.139, "HSE06": 0.184, "PBEsol": 0.108}, {"member": "As on a site of N, neutral", "r2SCAN": 0.106, "HSE06": 0.144, "PBEsol": 0.093}, {"member": "Se on a site of N, at a charge of +1", "r2SCAN": -0.002, "HSE06": 0.032, "PBEsol": -0.005}, {"member": "Sn on a site of N, at a charge of −1", "r2SCAN": 0.129, "HSE06": 0.192, "PBEsol": 0.092}, {"member": "Sb on a site of N, neutral", "r2SCAN": 0.123, "HSE06": 0.176, "PBEsol": 0.104}, {"member": "Te on a site of N, at a charge of +1", "r2SCAN": 0.044, "HSE06": 0.093, "PBEsol": 0.038}, {"member": "Bi on a site of N, neutral", "r2SCAN": 0.103, "HSE06": 0.159, "PBEsol": 0.082}], "agreement": {"margin": 0.01, "all methods": {"on_each_member's_sign": {"agree": 11, "disagree": 0, "too_close_to_tell": 2}, "on_each_pair's_order": {"agree": 62, "disagree": 6, "too_close_to_tell": 10}}, "HSE06 against r2SCAN": {"on_each_member's_sign": {"agree": 11, "disagree": 0, "too_close_to_tell": 2}, "on_each_pair's_order": {"agree": 68, "disagree": 2, "too_close_to_tell": 8}, "mean_difference": 0.0363, "mean_absolute_difference_as_percent_of_the_mean_size": 32.5, "mean_absolute_difference_in_changes_between_members_as_percent_of_their_mean_size": 16.4}, "PBEsol against r2SCAN": {"on_each_member's_sign": {"agree": 12, "disagree": 0, "too_close_to_tell": 1}, "on_each_pair's_order": {"agree": 65, "disagree": 0, "too_close_to_tell": 13}, "mean_difference": -0.0118, "mean_absolute_difference_as_percent_of_the_mean_size": 14.1, "mean_absolute_difference_in_changes_between_members_as_percent_of_their_mean_size": 14.5}}}, {"quantity": "the segregation energy on the next site, 2.1 Å from the fault's middle, in eV", "methods_and_checks": ["Each energy is against a site far from the fault, and is negative where the fault binds the guest. r²SCAN relaxed a member in the DFT code, with plane waves and PAW, and any other functional is a single point on that structure, scaled to its own volume but for HSE06 and TASK. No segregation energy has been checked against a measurement."], "members": [{"member": "a vacancy of N, at a charge of +1", "r2SCAN": -0.058, "HSE06": -0.028, "PBEsol": -0.062}, {"member": "C on a site of N, at a charge of −1", "r2SCAN": -0.039, "HSE06": -0.04, "PBEsol": -0.034}, {"member": "O on a site of N, at a charge of +1", "r2SCAN": 0.056, "HSE06": 0.064, "PBEsol": 0.05}, {"member": "Si on a site of N, at a charge of −1", "r2SCAN": -0.001, "HSE06": 0.011, "PBEsol": 0.014}, {"member": "P on a site of N, neutral", "r2SCAN": 0.073, "HSE06": 0.079, "PBEsol": 0.072}, {"member": "S on a site of N, at a charge of +1", "r2SCAN": 0.16, "HSE06": 0.164, "PBEsol": 0.149}, {"member": "Ge on a site of N, at a charge of −1", "r2SCAN": 0.007, "HSE06": 0.018, "PBEsol": 0.021}, {"member": "As on a site of N, neutral", "r2SCAN": 0.08, "HSE06": 0.088, "PBEsol": 0.081}, {"member": "Se on a site of N, at a charge of +1", "r2SCAN": 0.172, "HSE06": 0.178, "PBEsol": 0.162}, {"member": "Sn on a site of N, at a charge of −1", "r2SCAN": -0.008, "HSE06": 0.01, "PBEsol": 0.016}, {"member": "Sb on a site of N, neutral", "r2SCAN": 0.064, "HSE06": 0.083, "PBEsol": 0.072}, {"member": "Te on a site of N, at a charge of +1", "r2SCAN": 0.163, "HSE06": 0.178, "PBEsol": 0.158}, {"member": "Bi on a site of N, neutral", "r2SCAN": 0.044, "HSE06": 0.073, "PBEsol": 0.051}], "agreement": {"margin": 0.01, "all methods": {"on_each_member's_sign": {"agree": 10, "disagree": 0, "too_close_to_tell": 3}, "on_each_pair's_order": {"agree": 65, "disagree": 1, "too_close_to_tell": 12}}, "HSE06 against r2SCAN": {"on_each_member's_sign": {"agree": 10, "disagree": 0, "too_close_to_tell": 3}, "on_each_pair's_order": {"agree": 65, "disagree": 1, "too_close_to_tell": 12}, "mean_difference": 0.0127, "mean_absolute_difference_as_percent_of_the_mean_size": 18.1, "mean_absolute_difference_in_changes_between_members_as_percent_of_their_mean_size": 12.1}, "PBEsol against r2SCAN": {"on_each_member's_sign": {"agree": 10, "disagree": 0, "too_close_to_tell": 3}, "on_each_pair's_order": {"agree": 68, "disagree": 0, "too_close_to_tell": 10}, "mean_difference": 0.00285, "mean_absolute_difference_as_percent_of_the_mean_size": 12.0, "mean_absolute_difference_in_changes_between_members_as_percent_of_their_mean_size": 13.9}}}]}